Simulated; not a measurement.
{"formula": "NaGdP2S6", "space_group": "P-1", "property": "effective masses", "method": {"name": "r²SCAN without spin–orbit coupling or phonons, as the bare bands' conductivity masses, averaged over each edge's carriers at 300 K", "program": "The DFT code and BoltzTraP2 26.3.1"}, "notes": ["A carrier's mass is the harmonic mean over directions.", "The distance to the next band is the least at one k-point, among the states within 0.1 eV of the edge.", "A density-of-states mass is that of one band with both spins which would hold as many carriers.", "Spin–orbit coupling on its heavy atoms can change the masses markedly.", "The moments are held in their order, which a real crystal may have lost at 300 K. Another order, even of nearly the same energy, can halve or double a heavy mass.", "Values are capped at 50 mₑ. A heavier mass is only rough, and the interpolation's noise can make it far too light.", "Coordinates of k are in the reciprocal axes of the conventional cell.", "The remaining notes are on the crystal's structure and ground state.", "The gap in r²SCAN is typically 20 to 30% too narrow, by our tests.", "r²SCAN can choose the wrong magnetic order, or give one to a crystal that really has none."], "caution": "Some of these results are doubtful; see the notes after them.", "structure": {"cell": {"a": 6.966, "b": 7.205, "c": 9.188, "alpha": 87.2, "beta": 87.83, "gamma": 87.68}, "sites": [["Na", "2i", 0.0291, 0.1011, 0.2228], ["Gd", "2i", 0.4798, 0.6187, 0.2491], ["P", "2i", 0.1464, 0.5394, 0.5296], ["P", "2i", 0.4347, 0.8928, 0.9358], ["S", "2i", 0.1425, 0.5353, 0.7498], ["S", "2i", 0.1941, 0.7881, 0.4298], ["S", "2i", 0.2071, 0.8023, 0.0596], ["S", "2i", 0.3316, 0.3372, 0.4542], ["S", "2i", 0.3572, 0.3154, 0.0617], ["S", "2i", 0.3732, 0.0164, 0.7415]], "relaxed_in": "r²SCAN", "starting_structure": "a guess, made by putting other elements into another crystal's structure, and relaxing or resizing it with learned potentials"}, "values": {"electron_mass_mₑ": "over 50", "electron_masses_by_direction_mₑ": {"at 9° from [01−1]": 44, "at 16° from the normal to the bc plane": "over 50", "at 22° from [011]": "over 50"}, "electron_density_of_states_mass_mₑ": 21, "effective_density_of_conduction_states_at_300_K_per_cm3": 2.4e+21, "conduction_bottom_at": "zone-boundary point k = (0.5, 0, 0)", "distance_to_the_next_conduction_band_of_its_spin_eV": 0.0, "distance_to_the_conduction_bottom_of_the_other_spin_eV": 0.26, "hole_mass_mₑ": 2.1, "hole_masses_by_direction_mₑ": {"at 4° from [11−1]": 1.1, "at 17° from [101]": 2.7, "at 16° from [1−10]": 9.6}, "hole_density_of_states_mass_mₑ": 3.3, "effective_density_of_valence_states_at_300_K_per_cm3": 1.5e+20, "valence_top_at": "Γ", "distance_to_the_next_valence_band_of_its_spin_eV": 0.06, "distance_to_the_valence_top_of_the_other_spin_eV": 0.02}, "ground_state": {"method": "r²SCAN", "program": "dft", "energy_above_hull_meV_per_atom": 0, "magnetic_order": "ferromagnetic", "kind_of_order_is_decided_in_this_method": false}, "notes_on_the_results": {"notes": ["Electrons, whose edge lies at the zone-boundary point k = (0.5, 0, 0): 44.2 mₑ at 9° from [01−1], 140 at 16° from the normal to the bc plane and 160 at 22° from [011], with a harmonic mean of 83. Their density-of-states mass, that of one band with both spins which would hold as many carriers as all their valleys do, is 20.7 mₑ. At the edge's own wavevector, the next band of its spin lies 0.05 eV higher. Among the states within 0.1 eV of the edge, that vertical distance falls to zero. The other spin's edge lies about 0.26 eV higher.", "HSE06 puts the conduction bottom at zone-boundary point k = (0.5, 0, 0.5), so the electrons' masses may differ from these.", "HSE06 puts the valence top at zone-boundary point k = (0.5, 0.5, 0), so the holes' masses may differ from these.", "The conduction bottom is probably gadolinium's empty 4f level, as it chiefly was in 161 of the 162 similar crystals with such heavy electrons whose edges we analysed. The electrons' masses then depend strongly on where that level falls, and in one repeat a second code's was nearly three times as heavy.", "The interpolation failed our checks on a uniform k-mesh of 120 points, so these masses are from one of 320, with any finer points near the band edges.", "The remaining notes are on the crystal's structure and ground state.", "The magnetic order is undecided, since the lowest states are too close to rank with confidence."], "on_the_method": {"known_error": "We have no test on magnets or on bands as narrow as its electrons', whose masses depend strongly on the functional, and whose real carriers often hop as small polarons."}}, "run_times": {"this_property": ["r²SCAN single point with band energies, 12 runs (20 atoms, 96 k-points, spin-polarised): from 22 s (bands at 61 k-points) to 2.5 min (bands at 387 k-points) on 16 vCPUs, summing to 18 min.", "BoltzTraP2, band interpolation and Boltzmann transport (20 atoms, 21 bands, 590 irreducible k-points): 10 s on 4 vCPUs (AMD EPYC).", "BoltzTraP2, band interpolation and Boltzmann transport (20 atoms, 21 bands, 1,699 irreducible k-points): 27 s on 32 vCPUs (Intel Xeon).", "Together these used 5.0 vCPU-hours."]}}